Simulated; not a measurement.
{"formula": "LiZrPd", "space_group": "P4/nmm", "property": "orbital make-up of the electronic states", "method": {"name": "r²SCAN, with Löwdin's projections of the states", "program": "our DFT code", "known_error": "In our tests on 61 crystals, our DFT code and VASP agreed within 0.05 eV on a centre and 1 point on a share nine times in ten, but another choice of orbitals often changes a share by 10 to 60% of itself, and typically moves a centre by 0.1 eV, or by 0.3 for an early metal's d and 0.7 for a metal's p."}, "notes": ["Our DFT code projects the states on free atoms' orbitals, made orthogonal by Löwdin's method, and our own script averages over energy, so counts and shares are approximate.", "A shell's centre is the mean energy of the middle 80% of its filled states, over all its element's atoms, and its marks are the means around their 10% and 90% points. Its count includes its share of the bonds, so a formally empty shell has one too.", "Energies are from the Fermi level, and states are counted down to −12 eV, or −17 for Zr 4d. A shell may have gaps between its marks, so its centre is a mean and needn't be a level. Weight in a distant band can pull a mark far out, and the centre too.", "Densities of states are of both spins, and are converged to about 5%, except beside narrow peaks and in dips. Those at the Fermi level are averaged over about 0.1 eV, so beside a steep edge they take in its tail.", "The rest of the states lies in shells that aren't named, such as most elements' outer s, or in no orbital, as between the atoms. Most metals' empty p shells aren't projected on, so their neighbours' counts and shares take in part of that weight."], "values": {"filled_shells": {"Zr 4d": {"electrons_per_atom": 3.0, "centre_eV": -1.71, "lower_mark_eV": -3.9, "upper_mark_eV": -0.3}, "Pd 4d": {"electrons_per_atom": 9.4, "centre_eV": -3.27, "lower_mark_eV": -4.0, "upper_mark_eV": -2.1}}, "states_at_the_fermi_level_per_eV_per_atom": 0.38, "mean_states_per_eV_per_atom_in_ranges_from_the_fermi_level": {"−1.5 to 0 eV": 0.69, "−0.3 to 0 eV": 0.52, "0 to 0.3 eV": 0.33, "0 to 1.5 eV": 0.44}, "shares_at_the_fermi_level_percent": {"Zr 4d": 54, "Pd 4d": 10, "the rest": 36}, "states_at_the_fermi_level_per_eV_per_atom_of_its_element": {"Zr 4d": 0.62, "Pd 4d": 0.11}}, "structure": {"origin_choice": 2, "cell": {"a": 3.325, "c": 9.514}, "sites": [["Li", "2c", 0.25, 0.25, 0.0727], ["Zr", "2c", 0.25, 0.25, 0.3896], ["Pd", "2c", 0.25, 0.25, 0.7687]], "relaxed_in": "r²SCAN", "starting_structure": "a guess, made by putting other elements into another crystal's structure, and relaxing or resizing it with learned potentials"}, "ground_state": {"method": "r²SCAN", "program": "our DFT code", "energy_above_hull_meV_per_atom": 0, "magnetic_order": "none"}, "notes_on_the_results": {"notes": ["Within 1.5 eV of the Fermi level the density of states, per eV and atom and averaged over about 0.1 eV, is highest (1.26) at −0.70 eV. It stays above half of that from −0.97 to −0.28 eV. Within 1.5 eV of the Fermi level it is lowest (0.27) at −1.15 eV."]}, "run_times": {"this_property": ["Our DFT code, r²SCAN single point with density of states (6 atoms, 484 k-points, 2,800-point k-mesh for the density of states): 15 s on 4 vCPUs (AMD EPYC)."]}}